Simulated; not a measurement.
{"formula": "Sc2AgIn5", "space_group": "Pbam", "property": "Bader charges", "method": {"name": "r²SCAN, with Bader's analysis of the density", "program": "our DFT code", "known_error": "In our tests on over 100 crystals, our DFT code's and VASP's mean charges of an element differed by 0.01 e in the median, and by about 0.3 e at most, in perchlorates, where our DFT code's match a calculation with all the electrons."}, "notes": ["Sites are numbered by element in the order of the structure's list, and are given only where an element's atoms differ by 0.05 e or more.", "A Bader charge is not an oxidation state: in a salt it's usually smaller, and in an alloy it also counts how the atoms share the space.", "Our own script averages the atoms' charges, and gives any maximum of the density on a bond between two like atoms of a non-metal or metalloid to those atoms.", "Electrons between the atoms, as in an electride, count as an atom's unless the density has a maximum there."], "structure": {"cell": {"a": 6.237, "b": 12.461, "c": 4.456}, "sites": [["Sc", "4g", 0.2273, 0.3689, 0], ["Ag", "2b", 0, 0, 0.5], ["In", "2d", 0, 0.5, 0.5], ["In", "4g", 0.2238, 0.115, 0], ["In", "4h", 0.0157, 0.7575, 0.5]], "relaxed_in": "r²SCAN", "starting_structure": "a guess, made by putting other elements into another crystal's structure, and relaxing or resizing it with learned potentials"}, "values": {"mean_charges_e": {"Sc": 1.39, "Ag": -0.61, "In": -0.44}, "charges_of_unlike_sites_e": {"In1": -0.43, "In2": -0.39, "In3": -0.48}, "mean_basin_volumes_Å3": {"Sc": 12.8, "Ag": 22.4, "In": 25.0}}, "ground_state": {"method": "r²SCAN", "program": "our DFT code", "energy_above_hull_meV_per_atom": 0, "magnetic_order": "none"}, "run_times": {"this_property": ["Our DFT code, r²SCAN single point with Bader charges (16 atoms, 252 k-points): 19 s on 16 vCPUs (AMD EPYC)."]}}